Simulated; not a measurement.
{"subject": "a clean grain boundary", "material": "TiN (rock salt)", "boundary": "Σ11 (77-1)/(-5-57)[1-10] asymmetric tilt boundary", "method": "Plane-wave PAW DFT in our DFT code, at 0 K, without vibrations or spin–orbit coupling. The cell is a periodic bicrystal of 122 atoms, with two equivalent boundaries about 13 Å apart. r²SCAN relaxed its atoms (to 0.01 eV/Å, from a shaken start in place of the program's test for saddles) and its third vector, with the other two held at r²SCAN's bulk lattice. The boundary's energy is the bicrystal's excess over the perfect crystal, on the same k-points in the plane. The work of separation is the energy to part one boundary into two faces in 2 times its repeat, so it has no plastic work and no larger reconstruction. The faces are as the cut leaves them, and may keep part of the boundary. They may also be rough, or rebuild within that repeat as they relax. r²SCAN relaxed the faces on a coarser mesh, and their energy is on one as fine as the bicrystal's. Wherever its k-points in the plane aren't the bicrystal's, the work counts from a further single point of the bicrystal on them. The values in PBEsol and RPBE are single points on r²SCAN's structures, scaled evenly to each method's own bulk volume. The bicrystal's mesh has 80 k-points, a Gaussian smearing of 0.15 eV is extrapolated to none, and the smooth cutoff's middle is 510 eV in r²SCAN, 480 eV in PBEsol and 480 eV in RPBE. The search for lower electronic states was on for these energies.", "search": "Potentials only proposed the structures. 4,002 trials, many with annealing, varied the grains' slide and the boundary's number of atoms, in repeats of up to 2 coincidence cells, at the crystal's own composition. Most ran on the learned potential NEP89, and the learned potential PET-MAD ranked the best. The first two searches, which were independent, did not end on the same energy. r²SCAN relaxed 4 candidates, and this is the lowest that ended soundly, or the simplest within 0.003 J/m² plus 0.7% of it. The cut is the weaker in r²SCAN of the two weakest that the potential found in 754 trials, in the boundary's own repeat and a larger one. It tried flat and wavy cuts, and others from annealing which side each atom goes to, on a fitted count of broken bonds.", "lab_check": "Our energies of conducting compounds' boundaries have no lab check, as we found no usable measurement.", "our_tests": "These are of samples from all our crystals. Of 62 boundaries searched again, about three times as long and from other seeds, 4 fell by 3 to 5% in energy and no other by over 1%. In 30, grains 1.7 times as thick changed the energy by 1.3% on average (at most 6.5%), and the excess volume by 0.03 Å (10% of its mean). Relaxing 13 again, with no symmetry and the program's own tolerances and test for saddles, left 12 within 0.5%, while one grain of the other transformed. On six, VASP's r²SCAN was within 3% of our DFT code's in the work of separation, and in the energy within 4%, or 0.003 J/m² for a twin of 0.02.", "doubts": ["Its work of separation is an upper bound, as a larger repeat or a further search may find a weaker cut."], "geometry": {"disorientation_deg": 50.5, "lower_grain's_directions": {"x": "[1-10]", "y": "[-1 -1 -14]"}, "r²SCAN_lattice_constants_A": [4.232, 4.232, 4.232], "in_series": ["the misorientation of the (113) twin, on other planes through [1-10], at 70.5° (the plane's inclination to (113))"]}, "boundary_energy_J_m2": {"r²SCAN": 2.447, "PBEsol": 2.53, "RPBE": 2.111}, "work_of_separation_J_m2": {"r²SCAN": 3.47, "PBEsol": 3.69, "RPBE": 2.58}, "agreement": "The methods agree on the sign of the boundary's energy, and span 17% of r²SCAN's value. The methods agree on the sign of the work of separation, and span 32% of r²SCAN's value.", "r²SCAN_plain_faces": {"about": "r²SCAN relaxed the perfect crystal's slab, 14 Å thick or more and in its smallest repeat, at the flat cut on this plane that the potential found weakest. Where the grains' planes differ, it's the mean of their two slabs. The work to those faces is the work of that cleaving less the boundary's energy.", "work_of_cleaving_the_perfect_crystal_J_m2": 6.29, "work_of_separation_to_those_faces_J_m2": 3.84}, "r²SCAN_form": {"about": "A bond joins unlike atoms within 2.64 Å, so any between like atoms go uncounted. An atom is disturbed if its nearest shells, of twelve or more atoms, lie, as a root mean square, over a tenth of the shortest bond from their places in either grain. A hole's radius is the distance from its middle to the nearest nucleus. Counts are for one boundary.", "excess_volume_A3_per_A2": 0.51, "repeat_in_coincidence_cells": 1, "repeat's_area_A2": 44.6, "the_boundary's_plane_is": "no mirror or glide plane", "disturbed_atoms_per_nm2": 58.4, "net_bonds_missing_per_nm2": 13.5, "bonds_cut_in_separation_per_nm2": 25.8, "shortest_distances_A": {"bicrystal": {"N–N": 2.48, "N–Ti": 1.99, "Ti–Ti": 2.75}, "bulk": {"N–N": 2.99, "N–Ti": 2.12, "Ti–Ti": 2.99}}, "roomiest_hole's_radius_A": {"bicrystal": 2.2, "bulk": 1.83}}, "r²SCAN_sites": {"about": "The 12 most disturbed of the boundary's unlike sites, and then the bulk's.", "columns": ["element", "height_over_the_boundary_A", "in_each_repeat", "bonds", "shortest_bond_A", "mean_bond_A", "voronoi_volume_A3", "bader_charge_e"], "rows": [["Ti", -0.06, 1, 5, 2.0, 2.09, 10.8, 1.47], ["Ti", 0.69, 1, 5, 2.1, 2.11, 12.0, 1.74], ["N", 1.31, 1, 5, 2.04, 2.1, 10.5, -1.67], ["Ti", -1.02, 1, 6, 2.07, 2.19, 10.5, 1.67], ["N", -0.17, 1, 5, 2.0, 2.09, 10.7, -1.63], ["Ti", -2.2, 1, 5, 2.01, 2.15, 11.9, 1.6], ["N", -2.24, 1, 4, 2.01, 2.02, 12.9, -1.6], ["N", -0.15, 1, 6, 2.18, 2.2, 11.0, -1.86], ["Ti", 2.33, 1, 4, 1.99, 2.0, 11.2, 1.39], ["Ti", -0.17, 1, 6, 2.02, 2.15, 10.0, 1.91], ["N", 0.72, 1, 6, 2.01, 2.09, 9.0, -1.84], ["N", 1.9, 1, 5, 2.0, 2.06, 9.8, -1.67], ["Ti", "bulk", null, 6, 2.12, 2.12, 9.5, 1.83], ["N", "bulk", null, 6, 2.12, 2.12, 9.5, -1.83]]}, "r²SCAN_other_forms": [{"repeat_in_coincidence_cells": 1, "boundary_energy_J_m2": 2.452, "excess_volume_A3_per_A2": 0.5}, {"repeat_in_coincidence_cells": 2, "boundary_energy_J_m2": 2.508, "excess_volume_A3_per_A2": 0.53}], "r²SCAN_structure": {"about": "The relaxed bicrystal, in Cartesian Å. One boundary lies at z = 13.48, and the other at about -1.", "cell": [[2.993, 0.0, 0.0], [-1.496, 14.888, 0.0], [0.0, -1.327, 26.966]], "atoms": ["N 2.24 5.98 0.02", "Ti -0.75 8.09 0.13", "N -0.75 10.18 0.27", "Ti -0.75 12.33 0.50", "Ti 0.75 1.48 0.75", "N -0.75 14.36 0.79", "N 0.75 3.66 1.08", "Ti 0.75 5.80 1.41", "N 0.75 7.92 1.62", "Ti 0.75 10.02 1.77", "N 0.75 12.12 2.00", "Ti 0.75 14.23 2.13", "N 2.24 1.42 2.30", "Ti 2.24 3.48 2.54", "N 2.24 5.62 2.86", "Ti -0.75 7.77 3.09", "N -0.75 9.87 3.27", "Ti -0.75 11.98 3.49", "N -0.75 14.06 3.69", "Ti 0.75 1.26 3.84", "N 0.75 3.36 4.06", "Ti 0.75 5.47 4.32", "N 0.75 7.60 4.55", "Ti 0.75 9.72 4.76", "N 0.75 11.82 4.98", "Ti 0.75 13.92 5.18", "N 2.24 1.12 5.35", "Ti 2.24 3.21 5.56", "N 2.24 5.33 5.80", "Ti -0.75 7.44 6.02", "N -0.75 9.56 6.24", "Ti -0.75 11.67 6.47", "N -0.75 13.76 6.69", "Ti 0.75 0.97 6.85", "N 0.75 3.07 7.05", "Ti 0.75 5.17 7.28", "N 0.75 7.29 7.48", "Ti 0.75 9.42 7.71", "N 0.75 11.53 7.98", "Ti 0.75 13.62 8.20", "N 2.24 0.82 8.34", "Ti 2.24 2.90 8.54", "N 2.24 5.01 8.76", "Ti -0.75 7.12 8.95", "N -0.75 9.27 9.17", "Ti -0.75 11.40 9.49", "N -0.75 13.47 9.74", "Ti 0.75 0.65 9.90", "N 0.75 2.77 10.03", "Ti 0.75 4.87 10.26", "N 0.75 6.97 10.41", "Ti 0.75 9.09 10.63", "N 0.75 11.23 10.95", "N 2.24 0.53 11.24", "Ti 0.75 13.41 11.28", "Ti 2.24 2.56 11.53", "N 2.24 4.71 11.77", "Ti 2.24 6.80 11.90", "N -0.75 8.91 12.02", "Ti -0.75 11.19 12.47", "N 0.75 2.43 12.90", "Ti 0.75 4.71 13.31", "N 0.75 6.72 13.31", "N 0.75 12.60 13.33", "Ti 0.75 8.72 13.42", "Ti 2.24 1.69 14.17", "N -0.75 10.08 14.21", "Ti -0.75 13.69 14.49", "N 2.24 5.03 14.80", "Ti 0.75 11.25 15.04", "N 0.75 2.53 15.39", "N 2.24 -0.01 15.46", "Ti 0.75 6.25 15.58", "Ti -0.75 8.86 15.81", "N -0.75 12.37 16.04", "Ti 2.24 3.62 16.28", "Ti 0.75 0.98 16.65", "N 0.75 9.87 16.70", "N -0.75 7.22 16.93", "Ti 0.75 13.44 17.08", "N 0.75 4.71 17.29", "Ti -0.75 10.90 17.70", "N 2.24 2.07 17.76", "Ti 0.75 8.29 18.13", "N 0.75 -0.46 18.20", "Ti 2.24 5.73 18.33", "N 0.75 11.96 18.70", "Ti 0.75 3.14 18.82", "N -0.75 9.36 19.17", "Ti 2.24 0.60 19.24", "N 0.75 6.78 19.50", "Ti -0.75 12.96 19.76", "N 2.24 4.20 19.83", "Ti 0.75 10.42 20.18", "N 0.75 1.60 20.30", "Ti -0.75 7.83 20.67", "N 2.24 -0.86 20.80", "Ti 0.75 5.28 20.87", "N -0.75 11.49 21.24", "Ti 2.24 2.66 21.30", "N 0.75 8.85 21.71", "Ti 0.75 0.13 21.92", "N 2.24 6.34 22.07", "N 0.75 3.69 22.30", "Ti 0.75 12.58 22.35", "Ti -0.75 9.94 22.72", "N 2.24 1.19 22.96", "Ti 2.24 4.70 23.19", "Ti 0.75 7.31 23.42", "N -0.75 13.57 23.54", "N 0.75 11.03 23.61", "Ti 0.75 2.31 23.96", "N -0.75 8.53 24.20", "Ti 2.24 -0.13 24.51", "N 2.24 3.49 24.79", "Ti -0.75 11.87 24.83", "Ti 0.75 4.84 25.58", "N 0.75 0.96 25.67", "N 0.75 6.84 25.69", "Ti 0.75 8.86 25.69", "N 0.75 11.13 26.10", "Ti 2.24 2.37 26.53"]}, "notes_on_the_results": {"doubts": ["In r²SCAN, PBEsol and RPBE the cleaved cell is spin-polarised."]}, "run_times": ["search for the boundary's low forms, on the learned potential NEP89 (in LAMMPS) and the learned potential PET-MAD, 4 runs: 1,312 to 1,660 s each on 16 vCPUs (AMD EPYC, Intel Xeon).", "r²SCAN relaxation of the bulk, in our DFT code (2 atoms): 16 s on 16 vCPUs (AMD EPYC).", "r²SCAN relaxation of one form of the boundary, with single points of it and of the perfect crystal, in our DFT code, 3 runs (116 to 122 atoms): 514 to 1,884 s each on 16 vCPUs (Intel Xeon, Intel Xeon 6975P-C).", "r²SCAN relaxation of one form of the boundary, with single points of it and of the perfect crystal, in our DFT code (232 atoms): 504 s on 32 vCPUs (AMD EPYC).", "r²SCAN single points of the bicrystal and the perfect crystal, in our DFT code, 3 runs (116 to 232 atoms): 1,783 to 3,315 s each on 32 vCPUs (AMD EPYC, Intel Xeon).", "search for the weakest cut, on the learned potential PET-MAD, 2 runs (122 to 244 atoms): 149 to 217 s each on 16 vCPUs (AMD EPYC, Intel Xeon).", "r²SCAN relaxation and single point of the cleaved cell, in our DFT code, 2 runs (122 atoms): 12,178 to 16,297 s each on 32 vCPUs (Intel Xeon).", "search for the weakest cut, by annealing on broken bonds and then on the learned potential PET-MAD, 2 runs (122 to 244 atoms): 184 to 556 s each on 16 vCPUs (AMD EPYC, Intel Xeon).", "r²SCAN relaxation and single point of the cleaved cell, in our DFT code, 2 runs (244 atoms): 432 to 511 s each on one H100.", "r²SCAN single point of the bicrystal, on the k-points of its wider cleaved cell, in our DFT code (122 atoms): 97 s on one H100.", "PBEsol relaxation of the bulk, in our DFT code (2 atoms): 14 s on 16 vCPUs (AMD EPYC).", "PBEsol single points of the bicrystal and the perfect crystal, in our DFT code (122 atoms): 1,609 s on 16 vCPUs (AMD EPYC).", "PBEsol single point of the cleaved cell, in our DFT code (244 atoms): 98 s on one H100.", "PBEsol single point of the bicrystal, on the k-points of its wider cleaved cell, in our DFT code (122 atoms): 52 s on one H100.", "RPBE relaxation of the bulk, in our DFT code (2 atoms): 17 s on 16 vCPUs (AMD EPYC).", "RPBE single points of the bicrystal and the perfect crystal, in our DFT code (122 atoms): 6,548 s on 16 vCPUs (Intel Xeon).", "RPBE single point of the cleaved cell, in our DFT code (244 atoms): 100 s on one H100.", "RPBE single point of the bicrystal, on the k-points of its wider cleaved cell, in our DFT code (122 atoms): 54 s on one H100.", "search for the perfect crystal's weakest flat cut, on the learned potential PET-MAD (66 atoms): 38 s on 8 vCPUs (AMD EPYC).", "r²SCAN relaxation and single point of the cleaved cell, in our DFT code, 2 runs (66 atoms): 7,608 to 8,665 s each on 16 vCPUs (Intel Xeon)."]}